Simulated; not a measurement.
{"series": "Thermal ALD from Mo(N(CH3)2)4 and SiH3Cl", "what_changes": "the film or its face", "about": "These values are gathered from the members' own records, and the series may have further members that aren't given here. A pair of members is compared in the methods that have both. The methods disagree on it if two put it in opposite orders, each by more than any stated margin, and it's otherwise too close to tell if one is within that margin. Signs are counted likewise. A percentage is null where the mean size is within the margin. Agreement between methods doesn't show that they're right.", "quantities": [{"quantity": "the lowest temperature at which the precursor by itself goes on depositing its metal, or a carbide, nitride, oxide or phosphide of it, in K", "methods_and_checks": ["Our own mean-field simulations of thermal ALD on one face of the film, every 25 °C from 50 to 650 °C, with rate constants from plane-wave DFT: rev-vdW-DF2's structures and vibrations, and each functional's single points. Doses are 10 Pa of the precursor for 2 s and 100 Pa of each co-reactant for 10 s. optB88-vdW is close kin to rev-vdW-DF2, and RPBE has no dispersion, which can give a molecule a false barrier to landing. The model has only the film's own surface and buries free carbon only where a quantity says so, so it can miss the decomposition that ends a real window. It assumes that by-products never return, so that an uphill cycle can run, that a dose of Si or B limits itself, and that just one layer of a compound film can react in a cycle, and mixes freely. It also assumes that H and a co-reactant's own species don't crowd the precursor's, though in DFT's layers they do. Many windows rest on that, so a note gives rev-vdW-DF2's value with shared crowding where it differs. Each cycle has its own list of steps, whose choice can change a carbon-bearing precursor's growth hundreds of times, and decide whether there is any. A full layer can jam, since a step's products need their whole size in it, which can give a false lack of growth. Growth can be very sensitive to those sizes: making one residue 7% smaller cut one cycle's a hundredfold, and giving fragments that differ only in H their own sizes, in place of one, moved some onsets by over 200 K, in several functionals alike. Growth counts as the film's where it's near its composition, the precursor doesn't go on depositing with its residues, and no one foreign solid stays favoured, with over one atom a nm² of its foreign elements on the face, through all the doses (in unlimited growth, the precursor's) of the last cycle, or of most of the last ones where they swing. One usually is after some dose, so a real film may be impure. Growth doesn't count as self-limited where a longer dose of the precursor, or of a co-reactant with Al or Zn, was found to raise the deposit steeply, to several layers. All four functionals put every checked deposition from a halide, a carbonyl or RuO4 too far uphill, by about half of its enthalpy's mean size, so a lack of growth, or etching, may be false even where they agree. This model missed our pass mark against published processes (70% of each outcome right, and temperatures within 50 K, better than guessing their median and 75% in order). So did an earlier version, whose cases guided its changes. It ran at its own doses, on flat faces, and is fitted to no case, but wasn't built blind to any. Growth counted, self-limited or not, at any temperature that the paper tried, unless one foreign solid stayed favoured. The figures are rev-vdW-DF2's. Its new cases are too few for a pass. Of 6 processes that grew the metal, it grew it in 3, but all of those are just old cases with one more dose. In 6 that grew an oxide or a nitride, it grew no metal, but nothing else either. For 7 precursors, its temperatures of decomposition were a mean 219 K from the published ones (42% of the absolute temperature; +162 K with its sign), or 120 K (23%; +40 K) if their carbon can become graphite, against 85 K for guessing their median. Many of the published ones are only upper bounds, and one is disputed. On the old cases, which are no test of the changes, it grew the metal in 19 of the 24 that did (RPBE in 4, and rev-vdW-DF2 in 2 if every adsorbate crowds every other), and wrongly in 3 of the 11 that didn't. It was off by 78 K (16%; +58 K) in 18 lowest reported temperatures of growth, against 47 K for guessing, and by 267 K (50%; +255 K) in 8 of decomposition, or 126 K (24%; +37 K) with graphite, against 86 K. Temperatures outside 50 to 650 °C count as those ends, and without graphite 9 of the 15 precursors didn't decompose below 650 °C. Most of the processes that grew the metal burn the ligands of Ru, Rh or Ir, and none confirms the model's growth from a chloride, or of a silicide or an aluminide. The model also missed our pass mark on published processes for Co, Cu, Ni, Pt, W and four nitrides, with no silicide or aluminide among them. They were listed beforehand, but the model was then changed after runs on closely related cycles, and a few weren't calculated. In rev-vdW-DF2 it grew the metal in 13 of 15 that did (7 if every adsorbate crowds every other, and 4 in RPBE), though two of those were only a Cu precursor's own decomposition. The count stayed at 13 until more of nitrogen's steps were added, which made it 14, but that came after these results had been seen, so the gain is no test. It grew the metal in just 2 of 12 more that had been set aside as poorer tests. It grew a conducting nitride in 2 of 10 that did, and only from 450 °C. Of 28 that gave an oxide, another nitride or nothing, it wrongly grew the conductor in 11 (4 with that crowding), and nothing in 14. With O₂ or O₃ as the only co-reactant, all 12 processes of Co, Cu, Ni and W really gave oxides, but it gave the metal in 7. It was off by a mean 122 K (23% of the absolute temperature; +89 K with its sign) in 11 lowest reported temperatures of growth, most of all on the nitrides, against 79 K for guessing their median. In 11 temperatures of decomposition, many only bounds and none on Cu or Ni, it was off by 264 K (51%; +264 K), or 135 K (26%; +84 K) with graphite, against 66 K. Those figures count as 650 °C the 2 that didn't grow below that, and the 7 that didn't decompose (1 with graphite)."], "members": [{"member": "Mo₃Si(110)", "note": "No temperature can be given in RPBE. Any metal from the precursor by itself grows at this compound face's rates, though it would soon cover the face, so such growth may be false. The precursor's carbon has no sink in the model's main runs, so any that stays shuts the face, and limits the growth by assumption. A lack of deposition by the precursor alone, or a window's upper end, is therefore no sign that it's stable. In the other limit, if its carbon can also become graphite with no barrier, which may be too easy, the precursor alone first goes on depositing at 100 °C in rev-vdW-DF2. Only bare C atoms and chains become graphite, so any other fragments can jam the face, and delay that by over 100 K.", "rev-vdW-DF2": 398.0, "r²SCAN+rVV10": 473.0, "optB88-vdW": 448.0}, {"member": "Mo₅Si₃(110)", "note": "No temperature can be given in RPBE. Any metal from the precursor by itself grows at this compound face's rates, though it would soon cover the face, so such growth may be false. The precursor's carbon has no sink in the model's main runs, so any that stays shuts the face, and limits the growth by assumption. A lack of deposition by the precursor alone, or a window's upper end, is therefore no sign that it's stable. In the other limit, if its carbon can also become graphite with no barrier, which may be too easy, the precursor alone first goes on depositing at 200 °C in rev-vdW-DF2. Only bare C atoms and chains become graphite, so any other fragments can jam the face, and delay that by over 100 K.", "rev-vdW-DF2": 473.0, "r²SCAN+rVV10": 498.0, "optB88-vdW": 473.0}, {"member": "hexagonal MoSi₂(10-11)", "note": "No temperature can be given in RPBE. Perhaps lower in rev-vdW-DF2 and optB88-vdW. Any metal from the precursor by itself grows at this compound face's rates, though it would soon cover the face, so such growth may be false. The precursor's carbon has no sink in the model's main runs, so any that stays shuts the face, and limits the growth by assumption. A lack of deposition by the precursor alone, or a window's upper end, is therefore no sign that it's stable. In the other limit, if its carbon can also become graphite with no barrier, which may be too easy, the precursor alone first goes on depositing at 50 °C in rev-vdW-DF2. Only bare C atoms and chains become graphite, so any other fragments can jam the face, and delay that by over 100 K. Near or below the simulated amounts of N*, DFT's layers rebuild the face or react, so their saturation is unsure, and a real face may go on reacting.", "rev-vdW-DF2": 323.0, "r²SCAN+rVV10": 348.0, "optB88-vdW": 323.0}, {"member": "tetragonal MoSi₂(110)", "note": "No temperature can be given in RPBE. Any metal from the precursor by itself grows at this compound face's rates, though it would soon cover the face, so such growth may be false. The precursor's carbon has no sink in the model's main runs, so any that stays shuts the face, and limits the growth by assumption. A lack of deposition by the precursor alone, or a window's upper end, is therefore no sign that it's stable. In the other limit, if its carbon can also become graphite with no barrier, which may be too easy, the precursor alone first goes on depositing at 225 °C in rev-vdW-DF2. Only bare C atoms and chains become graphite, so any other fragments can jam the face, and delay that by over 100 K.", "rev-vdW-DF2": 498.0, "r²SCAN+rVV10": 523.0, "optB88-vdW": 473.0}, {"member": "tetragonal MoSi₂(112)", "note": "No temperature can be given in RPBE. Any metal from the precursor by itself grows at this compound face's rates, though it would soon cover the face, so such growth may be false. The precursor's carbon has no sink in the model's main runs, so any that stays shuts the face, and limits the growth by assumption. A lack of deposition by the precursor alone, or a window's upper end, is therefore no sign that it's stable. In the other limit, if its carbon can also become graphite with no barrier, which may be too easy, the precursor alone first goes on depositing at 175 °C in rev-vdW-DF2. Only bare C atoms and chains become graphite, so any other fragments can jam the face, and delay that by over 100 K.", "rev-vdW-DF2": 448.0, "r²SCAN+rVV10": 498.0, "optB88-vdW": 448.0}], "agreement": {"margin": 25.0, "all methods": {"on_each_member's_sign": {"agree": 5, "disagree": 0}, "on_each_pair's_order": {"agree": 4, "disagree": 0, "too_close_to_tell": 6}}, "r²SCAN+rVV10 against rev-vdW-DF2": {"on_each_member's_sign": {"agree": 5, "disagree": 0}, "on_each_pair's_order": {"agree": 5, "disagree": 0, "too_close_to_tell": 5}, "mean_difference": 40.0, "mean_absolute_difference_as_percent_of_the_mean_size": 9.3, "mean_absolute_difference_in_changes_between_members_as_percent_of_their_mean_size": 29.4}, "optB88-vdW against rev-vdW-DF2": {"on_each_member's_sign": {"agree": 5, "disagree": 0}, "on_each_pair's_order": {"agree": 4, "disagree": 0, "too_close_to_tell": 6}, "mean_difference": 5.0, "mean_absolute_difference_as_percent_of_the_mean_size": 3.5, "mean_absolute_difference_in_changes_between_members_as_percent_of_their_mean_size": 35.3}}}, {"quantity": "the lowest temperature at which one dose of the precursor by itself leaves a C atom a nm² in broken ligands, in K", "methods_and_checks": ["Our own mean-field simulations of thermal ALD on one face of the film, every 25 °C from 50 to 650 °C, with rate constants from plane-wave DFT: rev-vdW-DF2's structures and vibrations, and each functional's single points. Doses are 10 Pa of the precursor for 2 s and 100 Pa of each co-reactant for 10 s. optB88-vdW is close kin to rev-vdW-DF2, and RPBE has no dispersion, which can give a molecule a false barrier to landing. The model has only the film's own surface and buries free carbon only where a quantity says so, so it can miss the decomposition that ends a real window. It assumes that by-products never return, so that an uphill cycle can run, that a dose of Si or B limits itself, and that just one layer of a compound film can react in a cycle, and mixes freely. It also assumes that H and a co-reactant's own species don't crowd the precursor's, though in DFT's layers they do. Many windows rest on that, so a note gives rev-vdW-DF2's value with shared crowding where it differs. Each cycle has its own list of steps, whose choice can change a carbon-bearing precursor's growth hundreds of times, and decide whether there is any. A full layer can jam, since a step's products need their whole size in it, which can give a false lack of growth. Growth can be very sensitive to those sizes: making one residue 7% smaller cut one cycle's a hundredfold, and giving fragments that differ only in H their own sizes, in place of one, moved some onsets by over 200 K, in several functionals alike. Growth counts as the film's where it's near its composition, the precursor doesn't go on depositing with its residues, and no one foreign solid stays favoured, with over one atom a nm² of its foreign elements on the face, through all the doses (in unlimited growth, the precursor's) of the last cycle, or of most of the last ones where they swing. One usually is after some dose, so a real film may be impure. Growth doesn't count as self-limited where a longer dose of the precursor, or of a co-reactant with Al or Zn, was found to raise the deposit steeply, to several layers. All four functionals put every checked deposition from a halide, a carbonyl or RuO4 too far uphill, by about half of its enthalpy's mean size, so a lack of growth, or etching, may be false even where they agree. This model missed our pass mark against published processes (70% of each outcome right, and temperatures within 50 K, better than guessing their median and 75% in order). So did an earlier version, whose cases guided its changes. It ran at its own doses, on flat faces, and is fitted to no case, but wasn't built blind to any. Growth counted, self-limited or not, at any temperature that the paper tried, unless one foreign solid stayed favoured. The figures are rev-vdW-DF2's. Its new cases are too few for a pass. Of 6 processes that grew the metal, it grew it in 3, but all of those are just old cases with one more dose. In 6 that grew an oxide or a nitride, it grew no metal, but nothing else either. For 7 precursors, its temperatures of decomposition were a mean 219 K from the published ones (42% of the absolute temperature; +162 K with its sign), or 120 K (23%; +40 K) if their carbon can become graphite, against 85 K for guessing their median. Many of the published ones are only upper bounds, and one is disputed. On the old cases, which are no test of the changes, it grew the metal in 19 of the 24 that did (RPBE in 4, and rev-vdW-DF2 in 2 if every adsorbate crowds every other), and wrongly in 3 of the 11 that didn't. It was off by 78 K (16%; +58 K) in 18 lowest reported temperatures of growth, against 47 K for guessing, and by 267 K (50%; +255 K) in 8 of decomposition, or 126 K (24%; +37 K) with graphite, against 86 K. Temperatures outside 50 to 650 °C count as those ends, and without graphite 9 of the 15 precursors didn't decompose below 650 °C. Most of the processes that grew the metal burn the ligands of Ru, Rh or Ir, and none confirms the model's growth from a chloride, or of a silicide or an aluminide. The model also missed our pass mark on published processes for Co, Cu, Ni, Pt, W and four nitrides, with no silicide or aluminide among them. They were listed beforehand, but the model was then changed after runs on closely related cycles, and a few weren't calculated. In rev-vdW-DF2 it grew the metal in 13 of 15 that did (7 if every adsorbate crowds every other, and 4 in RPBE), though two of those were only a Cu precursor's own decomposition. The count stayed at 13 until more of nitrogen's steps were added, which made it 14, but that came after these results had been seen, so the gain is no test. It grew the metal in just 2 of 12 more that had been set aside as poorer tests. It grew a conducting nitride in 2 of 10 that did, and only from 450 °C. Of 28 that gave an oxide, another nitride or nothing, it wrongly grew the conductor in 11 (4 with that crowding), and nothing in 14. With O₂ or O₃ as the only co-reactant, all 12 processes of Co, Cu, Ni and W really gave oxides, but it gave the metal in 7. It was off by a mean 122 K (23% of the absolute temperature; +89 K with its sign) in 11 lowest reported temperatures of growth, most of all on the nitrides, against 79 K for guessing their median. In 11 temperatures of decomposition, many only bounds and none on Cu or Ni, it was off by 264 K (51%; +264 K), or 135 K (26%; +84 K) with graphite, against 66 K. Those figures count as 650 °C the 2 that didn't grow below that, and the 7 that didn't decompose (1 with graphite)."], "members": [{"member": "Mo₃Si(110)", "note": "None up to 923 K in RPBE. Perhaps lower in rev-vdW-DF2, r²SCAN+rVV10 and optB88-vdW. Any metal from the precursor by itself grows at this compound face's rates, though it would soon cover the face, so such growth may be false. The precursor's carbon has no sink in the model's main runs, so any that stays shuts the face, and limits the growth by assumption. A lack of deposition by the precursor alone, or a window's upper end, is therefore no sign that it's stable. In the other limit, if its carbon can also become graphite with no barrier, which may be too easy, the precursor alone first goes on depositing at 100 °C in rev-vdW-DF2. Only bare C atoms and chains become graphite, so any other fragments can jam the face, and delay that by over 100 K.", "r²SCAN+rVV10": 323.0, "optB88-vdW": 323.0}, {"member": "Mo₅Si₃(110)", "note": "None up to 923 K in RPBE. Perhaps lower in rev-vdW-DF2, r²SCAN+rVV10 and optB88-vdW. Any metal from the precursor by itself grows at this compound face's rates, though it would soon cover the face, so such growth may be false. The precursor's carbon has no sink in the model's main runs, so any that stays shuts the face, and limits the growth by assumption. A lack of deposition by the precursor alone, or a window's upper end, is therefore no sign that it's stable. In the other limit, if its carbon can also become graphite with no barrier, which may be too easy, the precursor alone first goes on depositing at 200 °C in rev-vdW-DF2. Only bare C atoms and chains become graphite, so any other fragments can jam the face, and delay that by over 100 K.", "r²SCAN+rVV10": 323.0, "optB88-vdW": 323.0}, {"member": "hexagonal MoSi₂(10-11)", "note": "None up to 923 K in RPBE. Perhaps lower in rev-vdW-DF2, r²SCAN+rVV10 and optB88-vdW. With shared crowding, none. Any metal from the precursor by itself grows at this compound face's rates, though it would soon cover the face, so such growth may be false. The precursor's carbon has no sink in the model's main runs, so any that stays shuts the face, and limits the growth by assumption. A lack of deposition by the precursor alone, or a window's upper end, is therefore no sign that it's stable. In the other limit, if its carbon can also become graphite with no barrier, which may be too easy, the precursor alone first goes on depositing at 50 °C in rev-vdW-DF2. Only bare C atoms and chains become graphite, so any other fragments can jam the face, and delay that by over 100 K. Near or below the simulated amounts of N*, DFT's layers rebuild the face or react, so their saturation is unsure, and a real face may go on reacting.", "r²SCAN+rVV10": 323.0, "optB88-vdW": 323.0}, {"member": "tetragonal MoSi₂(110)", "note": "None up to 923 K in RPBE. Perhaps lower in rev-vdW-DF2, r²SCAN+rVV10 and optB88-vdW. Any metal from the precursor by itself grows at this compound face's rates, though it would soon cover the face, so such growth may be false. The precursor's carbon has no sink in the model's main runs, so any that stays shuts the face, and limits the growth by assumption. A lack of deposition by the precursor alone, or a window's upper end, is therefore no sign that it's stable. In the other limit, if its carbon can also become graphite with no barrier, which may be too easy, the precursor alone first goes on depositing at 225 °C in rev-vdW-DF2. Only bare C atoms and chains become graphite, so any other fragments can jam the face, and delay that by over 100 K.", "r²SCAN+rVV10": 323.0, "optB88-vdW": 323.0}, {"member": "tetragonal MoSi₂(112)", "note": "None up to 923 K in RPBE. Perhaps lower in rev-vdW-DF2, r²SCAN+rVV10 and optB88-vdW. With shared crowding, none. Any metal from the precursor by itself grows at this compound face's rates, though it would soon cover the face, so such growth may be false. The precursor's carbon has no sink in the model's main runs, so any that stays shuts the face, and limits the growth by assumption. A lack of deposition by the precursor alone, or a window's upper end, is therefore no sign that it's stable. In the other limit, if its carbon can also become graphite with no barrier, which may be too easy, the precursor alone first goes on depositing at 175 °C in rev-vdW-DF2. Only bare C atoms and chains become graphite, so any other fragments can jam the face, and delay that by over 100 K.", "r²SCAN+rVV10": 323.0, "optB88-vdW": 323.0}]}, {"quantity": "the lowest temperature at which the precursor by itself goes on depositing if its carbon can also become graphite with no barrier, in K", "methods_and_checks": ["Our own mean-field simulations of thermal ALD on one face of the film, every 25 °C from 50 to 650 °C, with rate constants from plane-wave DFT: rev-vdW-DF2's structures and vibrations, and each functional's single points. Doses are 10 Pa of the precursor for 2 s and 100 Pa of each co-reactant for 10 s. optB88-vdW is close kin to rev-vdW-DF2, and RPBE has no dispersion, which can give a molecule a false barrier to landing. The model has only the film's own surface and buries free carbon only where a quantity says so, so it can miss the decomposition that ends a real window. It assumes that by-products never return, so that an uphill cycle can run, that a dose of Si or B limits itself, and that just one layer of a compound film can react in a cycle, and mixes freely. It also assumes that H and a co-reactant's own species don't crowd the precursor's, though in DFT's layers they do. Many windows rest on that, so a note gives rev-vdW-DF2's value with shared crowding where it differs. Each cycle has its own list of steps, whose choice can change a carbon-bearing precursor's growth hundreds of times, and decide whether there is any. A full layer can jam, since a step's products need their whole size in it, which can give a false lack of growth. Growth can be very sensitive to those sizes: making one residue 7% smaller cut one cycle's a hundredfold, and giving fragments that differ only in H their own sizes, in place of one, moved some onsets by over 200 K, in several functionals alike. Growth counts as the film's where it's near its composition, the precursor doesn't go on depositing with its residues, and no one foreign solid stays favoured, with over one atom a nm² of its foreign elements on the face, through all the doses (in unlimited growth, the precursor's) of the last cycle, or of most of the last ones where they swing. One usually is after some dose, so a real film may be impure. Growth doesn't count as self-limited where a longer dose of the precursor, or of a co-reactant with Al or Zn, was found to raise the deposit steeply, to several layers. All four functionals put every checked deposition from a halide, a carbonyl or RuO4 too far uphill, by about half of its enthalpy's mean size, so a lack of growth, or etching, may be false even where they agree. This model missed our pass mark against published processes (70% of each outcome right, and temperatures within 50 K, better than guessing their median and 75% in order). So did an earlier version, whose cases guided its changes. It ran at its own doses, on flat faces, and is fitted to no case, but wasn't built blind to any. Growth counted, self-limited or not, at any temperature that the paper tried, unless one foreign solid stayed favoured. The figures are rev-vdW-DF2's. Its new cases are too few for a pass. Of 6 processes that grew the metal, it grew it in 3, but all of those are just old cases with one more dose. In 6 that grew an oxide or a nitride, it grew no metal, but nothing else either. For 7 precursors, its temperatures of decomposition were a mean 219 K from the published ones (42% of the absolute temperature; +162 K with its sign), or 120 K (23%; +40 K) if their carbon can become graphite, against 85 K for guessing their median. Many of the published ones are only upper bounds, and one is disputed. On the old cases, which are no test of the changes, it grew the metal in 19 of the 24 that did (RPBE in 4, and rev-vdW-DF2 in 2 if every adsorbate crowds every other), and wrongly in 3 of the 11 that didn't. It was off by 78 K (16%; +58 K) in 18 lowest reported temperatures of growth, against 47 K for guessing, and by 267 K (50%; +255 K) in 8 of decomposition, or 126 K (24%; +37 K) with graphite, against 86 K. Temperatures outside 50 to 650 °C count as those ends, and without graphite 9 of the 15 precursors didn't decompose below 650 °C. Most of the processes that grew the metal burn the ligands of Ru, Rh or Ir, and none confirms the model's growth from a chloride, or of a silicide or an aluminide. The model also missed our pass mark on published processes for Co, Cu, Ni, Pt, W and four nitrides, with no silicide or aluminide among them. They were listed beforehand, but the model was then changed after runs on closely related cycles, and a few weren't calculated. In rev-vdW-DF2 it grew the metal in 13 of 15 that did (7 if every adsorbate crowds every other, and 4 in RPBE), though two of those were only a Cu precursor's own decomposition. The count stayed at 13 until more of nitrogen's steps were added, which made it 14, but that came after these results had been seen, so the gain is no test. It grew the metal in just 2 of 12 more that had been set aside as poorer tests. It grew a conducting nitride in 2 of 10 that did, and only from 450 °C. Of 28 that gave an oxide, another nitride or nothing, it wrongly grew the conductor in 11 (4 with that crowding), and nothing in 14. With O₂ or O₃ as the only co-reactant, all 12 processes of Co, Cu, Ni and W really gave oxides, but it gave the metal in 7. It was off by a mean 122 K (23% of the absolute temperature; +89 K with its sign) in 11 lowest reported temperatures of growth, most of all on the nitrides, against 79 K for guessing their median. In 11 temperatures of decomposition, many only bounds and none on Cu or Ni, it was off by 264 K (51%; +264 K), or 135 K (26%; +84 K) with graphite, against 66 K. Those figures count as 650 °C the 2 that didn't grow below that, and the 7 that didn't decompose (1 with graphite)."], "members": [{"member": "Mo₃Si(110)", "note": "No temperature can be given in RPBE. With shared crowding, 423 K. Any metal from the precursor by itself grows at this compound face's rates, though it would soon cover the face, so such growth may be false. The precursor's carbon has no sink in the model's main runs, so any that stays shuts the face, and limits the growth by assumption. A lack of deposition by the precursor alone, or a window's upper end, is therefore no sign that it's stable. In the other limit, if its carbon can also become graphite with no barrier, which may be too easy, the precursor alone first goes on depositing at 100 °C in rev-vdW-DF2. Only bare C atoms and chains become graphite, so any other fragments can jam the face, and delay that by over 100 K.", "r²SCAN+rVV10": 448.0}, {"member": "Mo₅Si₃(110)", "note": "No temperature can be given in RPBE. Any metal from the precursor by itself grows at this compound face's rates, though it would soon cover the face, so such growth may be false. The precursor's carbon has no sink in the model's main runs, so any that stays shuts the face, and limits the growth by assumption. A lack of deposition by the precursor alone, or a window's upper end, is therefore no sign that it's stable. In the other limit, if its carbon can also become graphite with no barrier, which may be too easy, the precursor alone first goes on depositing at 200 °C in rev-vdW-DF2. Only bare C atoms and chains become graphite, so any other fragments can jam the face, and delay that by over 100 K.", "rev-vdW-DF2": 473.0, "r²SCAN+rVV10": 498.0, "optB88-vdW": 473.0}, {"member": "hexagonal MoSi₂(10-11)", "note": "No temperature can be given in RPBE. Perhaps lower in rev-vdW-DF2 and optB88-vdW. Any metal from the precursor by itself grows at this compound face's rates, though it would soon cover the face, so such growth may be false. The precursor's carbon has no sink in the model's main runs, so any that stays shuts the face, and limits the growth by assumption. A lack of deposition by the precursor alone, or a window's upper end, is therefore no sign that it's stable. In the other limit, if its carbon can also become graphite with no barrier, which may be too easy, the precursor alone first goes on depositing at 50 °C in rev-vdW-DF2. Only bare C atoms and chains become graphite, so any other fragments can jam the face, and delay that by over 100 K. Near or below the simulated amounts of N*, DFT's layers rebuild the face or react, so their saturation is unsure, and a real face may go on reacting.", "rev-vdW-DF2": 323.0, "r²SCAN+rVV10": 348.0, "optB88-vdW": 323.0}, {"member": "tetragonal MoSi₂(110)", "note": "No temperature can be given in RPBE. Any metal from the precursor by itself grows at this compound face's rates, though it would soon cover the face, so such growth may be false. The precursor's carbon has no sink in the model's main runs, so any that stays shuts the face, and limits the growth by assumption. A lack of deposition by the precursor alone, or a window's upper end, is therefore no sign that it's stable. In the other limit, if its carbon can also become graphite with no barrier, which may be too easy, the precursor alone first goes on depositing at 225 °C in rev-vdW-DF2. Only bare C atoms and chains become graphite, so any other fragments can jam the face, and delay that by over 100 K.", "rev-vdW-DF2": 498.0, "r²SCAN+rVV10": 523.0, "optB88-vdW": 473.0}, {"member": "tetragonal MoSi₂(112)", "note": "No temperature can be given in RPBE. Any metal from the precursor by itself grows at this compound face's rates, though it would soon cover the face, so such growth may be false. The precursor's carbon has no sink in the model's main runs, so any that stays shuts the face, and limits the growth by assumption. A lack of deposition by the precursor alone, or a window's upper end, is therefore no sign that it's stable. In the other limit, if its carbon can also become graphite with no barrier, which may be too easy, the precursor alone first goes on depositing at 175 °C in rev-vdW-DF2. Only bare C atoms and chains become graphite, so any other fragments can jam the face, and delay that by over 100 K.", "rev-vdW-DF2": 448.0, "r²SCAN+rVV10": 498.0, "optB88-vdW": 448.0}]}, {"quantity": "the width of the film's window of self-limited growth up to 400 °C, in K (25 for each temperature in it)", "methods_and_checks": ["Our own mean-field simulations of thermal ALD on one face of the film, every 25 °C from 50 to 650 °C, with rate constants from plane-wave DFT: rev-vdW-DF2's structures and vibrations, and each functional's single points. Doses are 10 Pa of the precursor for 2 s and 100 Pa of each co-reactant for 10 s. optB88-vdW is close kin to rev-vdW-DF2, and RPBE has no dispersion, which can give a molecule a false barrier to landing. The model has only the film's own surface and buries free carbon only where a quantity says so, so it can miss the decomposition that ends a real window. It assumes that by-products never return, so that an uphill cycle can run, that a dose of Si or B limits itself, and that just one layer of a compound film can react in a cycle, and mixes freely. It also assumes that H and a co-reactant's own species don't crowd the precursor's, though in DFT's layers they do. Many windows rest on that, so a note gives rev-vdW-DF2's value with shared crowding where it differs. Each cycle has its own list of steps, whose choice can change a carbon-bearing precursor's growth hundreds of times, and decide whether there is any. A full layer can jam, since a step's products need their whole size in it, which can give a false lack of growth. Growth can be very sensitive to those sizes: making one residue 7% smaller cut one cycle's a hundredfold, and giving fragments that differ only in H their own sizes, in place of one, moved some onsets by over 200 K, in several functionals alike. Growth counts as the film's where it's near its composition, the precursor doesn't go on depositing with its residues, and no one foreign solid stays favoured, with over one atom a nm² of its foreign elements on the face, through all the doses (in unlimited growth, the precursor's) of the last cycle, or of most of the last ones where they swing. One usually is after some dose, so a real film may be impure. Growth doesn't count as self-limited where a longer dose of the precursor, or of a co-reactant with Al or Zn, was found to raise the deposit steeply, to several layers. All four functionals put every checked deposition from a halide, a carbonyl or RuO4 too far uphill, by about half of its enthalpy's mean size, so a lack of growth, or etching, may be false even where they agree. This model missed our pass mark against published processes (70% of each outcome right, and temperatures within 50 K, better than guessing their median and 75% in order). So did an earlier version, whose cases guided its changes. It ran at its own doses, on flat faces, and is fitted to no case, but wasn't built blind to any. Growth counted, self-limited or not, at any temperature that the paper tried, unless one foreign solid stayed favoured. The figures are rev-vdW-DF2's. Its new cases are too few for a pass. Of 6 processes that grew the metal, it grew it in 3, but all of those are just old cases with one more dose. In 6 that grew an oxide or a nitride, it grew no metal, but nothing else either. For 7 precursors, its temperatures of decomposition were a mean 219 K from the published ones (42% of the absolute temperature; +162 K with its sign), or 120 K (23%; +40 K) if their carbon can become graphite, against 85 K for guessing their median. Many of the published ones are only upper bounds, and one is disputed. On the old cases, which are no test of the changes, it grew the metal in 19 of the 24 that did (RPBE in 4, and rev-vdW-DF2 in 2 if every adsorbate crowds every other), and wrongly in 3 of the 11 that didn't. It was off by 78 K (16%; +58 K) in 18 lowest reported temperatures of growth, against 47 K for guessing, and by 267 K (50%; +255 K) in 8 of decomposition, or 126 K (24%; +37 K) with graphite, against 86 K. Temperatures outside 50 to 650 °C count as those ends, and without graphite 9 of the 15 precursors didn't decompose below 650 °C. Most of the processes that grew the metal burn the ligands of Ru, Rh or Ir, and none confirms the model's growth from a chloride, or of a silicide or an aluminide. The model also missed our pass mark on published processes for Co, Cu, Ni, Pt, W and four nitrides, with no silicide or aluminide among them. They were listed beforehand, but the model was then changed after runs on closely related cycles, and a few weren't calculated. In rev-vdW-DF2 it grew the metal in 13 of 15 that did (7 if every adsorbate crowds every other, and 4 in RPBE), though two of those were only a Cu precursor's own decomposition. The count stayed at 13 until more of nitrogen's steps were added, which made it 14, but that came after these results had been seen, so the gain is no test. It grew the metal in just 2 of 12 more that had been set aside as poorer tests. It grew a conducting nitride in 2 of 10 that did, and only from 450 °C. Of 28 that gave an oxide, another nitride or nothing, it wrongly grew the conductor in 11 (4 with that crowding), and nothing in 14. With O₂ or O₃ as the only co-reactant, all 12 processes of Co, Cu, Ni and W really gave oxides, but it gave the metal in 7. It was off by a mean 122 K (23% of the absolute temperature; +89 K with its sign) in 11 lowest reported temperatures of growth, most of all on the nitrides, against 79 K for guessing their median. In 11 temperatures of decomposition, many only bounds and none on Cu or Ni, it was off by 264 K (51%; +264 K), or 135 K (26%; +84 K) with graphite, against 66 K. Those figures count as 650 °C the 2 that didn't grow below that, and the 7 that didn't decompose (1 with graphite)."], "members": [{"member": "Mo₃Si(110)", "note": "Any metal from the precursor by itself grows at this compound face's rates, though it would soon cover the face, so such growth may be false. The precursor's carbon has no sink in the model's main runs, so any that stays shuts the face, and limits the growth by assumption. A lack of deposition by the precursor alone, or a window's upper end, is therefore no sign that it's stable. In the other limit, if its carbon can also become graphite with no barrier, which may be too easy, the precursor alone first goes on depositing at 100 °C in rev-vdW-DF2. Only bare C atoms and chains become graphite, so any other fragments can jam the face, and delay that by over 100 K. ", "rev-vdW-DF2": 0.0, "r²SCAN+rVV10": 0.0, "optB88-vdW": 0.0, "RPBE": 0.0}, {"member": "Mo₅Si₃(110)", "note": "Any metal from the precursor by itself grows at this compound face's rates, though it would soon cover the face, so such growth may be false. The precursor's carbon has no sink in the model's main runs, so any that stays shuts the face, and limits the growth by assumption. A lack of deposition by the precursor alone, or a window's upper end, is therefore no sign that it's stable. In the other limit, if its carbon can also become graphite with no barrier, which may be too easy, the precursor alone first goes on depositing at 200 °C in rev-vdW-DF2. Only bare C atoms and chains become graphite, so any other fragments can jam the face, and delay that by over 100 K. In rev-vdW-DF2 at 300 °C a dose converts or removes nearly all of the main solid in the one layer within reach, so with a deeper reach it might go on.", "rev-vdW-DF2": 0.0, "r²SCAN+rVV10": 0.0, "optB88-vdW": 0.0, "RPBE": 0.0}, {"member": "hexagonal MoSi₂(10-11)", "note": "Any metal from the precursor by itself grows at this compound face's rates, though it would soon cover the face, so such growth may be false. The precursor's carbon has no sink in the model's main runs, so any that stays shuts the face, and limits the growth by assumption. A lack of deposition by the precursor alone, or a window's upper end, is therefore no sign that it's stable. In the other limit, if its carbon can also become graphite with no barrier, which may be too easy, the precursor alone first goes on depositing at 50 °C in rev-vdW-DF2. Only bare C atoms and chains become graphite, so any other fragments can jam the face, and delay that by over 100 K. Near or below the simulated amounts of Cl* and N*, DFT's layers rebuild the face or react, so their saturation is unsure, and a real face may go on reacting.", "rev-vdW-DF2": 0.0, "r²SCAN+rVV10": 0.0, "optB88-vdW": 0.0, "RPBE": 0.0}, {"member": "tetragonal MoSi₂(110)", "note": "Any metal from the precursor by itself grows at this compound face's rates, though it would soon cover the face, so such growth may be false. The precursor's carbon has no sink in the model's main runs, so any that stays shuts the face, and limits the growth by assumption. A lack of deposition by the precursor alone, or a window's upper end, is therefore no sign that it's stable. In the other limit, if its carbon can also become graphite with no barrier, which may be too easy, the precursor alone first goes on depositing at 225 °C in rev-vdW-DF2. Only bare C atoms and chains become graphite, so any other fragments can jam the face, and delay that by over 100 K. Growth counts as self-limited at 375 °C in rev-vdW-DF2; 350 to 400 °C in r²SCAN+rVV10, though it's unlimited at a lower temperature. Only thresholds tell the two apart, so it may still rise in step with the dose.", "rev-vdW-DF2": 0.0, "r²SCAN+rVV10": 0.0, "optB88-vdW": 0.0, "RPBE": 0.0}, {"member": "tetragonal MoSi₂(112)", "note": "Any metal from the precursor by itself grows at this compound face's rates, though it would soon cover the face, so such growth may be false. The precursor's carbon has no sink in the model's main runs, so any that stays shuts the face, and limits the growth by assumption. A lack of deposition by the precursor alone, or a window's upper end, is therefore no sign that it's stable. In the other limit, if its carbon can also become graphite with no barrier, which may be too easy, the precursor alone first goes on depositing at 175 °C in rev-vdW-DF2. Only bare C atoms and chains become graphite, so any other fragments can jam the face, and delay that by over 100 K.", "rev-vdW-DF2": 0.0, "r²SCAN+rVV10": 0.0, "optB88-vdW": 0.0, "RPBE": 0.0}], "agreement": {"margin": 25.0, "all methods but RPBE": {"on_each_member's_sign": {"agree": 0, "disagree": 0, "too_close_to_tell": 5}, "on_each_pair's_order": {"agree": 0, "disagree": 0, "too_close_to_tell": 10}}, "all methods": {"on_each_member's_sign": {"agree": 0, "disagree": 0, "too_close_to_tell": 5}, "on_each_pair's_order": {"agree": 0, "disagree": 0, "too_close_to_tell": 10}}, "r²SCAN+rVV10 against rev-vdW-DF2": {"on_each_member's_sign": {"agree": 0, "disagree": 0, "too_close_to_tell": 5}, "on_each_pair's_order": {"agree": 0, "disagree": 0, "too_close_to_tell": 10}, "mean_difference": 0.0, "mean_absolute_difference_as_percent_of_the_mean_size": null, "mean_absolute_difference_in_changes_between_members_as_percent_of_their_mean_size": null}, "optB88-vdW against rev-vdW-DF2": {"on_each_member's_sign": {"agree": 0, "disagree": 0, "too_close_to_tell": 5}, "on_each_pair's_order": {"agree": 0, "disagree": 0, "too_close_to_tell": 10}, "mean_difference": 0.0, "mean_absolute_difference_as_percent_of_the_mean_size": null, "mean_absolute_difference_in_changes_between_members_as_percent_of_their_mean_size": null}, "RPBE against rev-vdW-DF2": {"on_each_member's_sign": {"agree": 0, "disagree": 0, "too_close_to_tell": 5}, "on_each_pair's_order": {"agree": 0, "disagree": 0, "too_close_to_tell": 10}, "mean_difference": 0.0, "mean_absolute_difference_as_percent_of_the_mean_size": null, "mean_absolute_difference_in_changes_between_members_as_percent_of_their_mean_size": null}}}]}